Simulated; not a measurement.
{"formula": "Tl9CmTe6", "space_group": "I4/m", "property": "orbital make-up of the electronic states", "method": {"name": "r²SCAN+rVV10, with Löwdin's projections of the states", "program": "our DFT code", "known_error": "In our tests on 61 crystals, our DFT code and VASP agreed within 0.05 eV on a centre and 1 point on a share nine times in ten, but another choice of orbitals often changes a share by 10 to 60% of itself, and typically moves a centre by 0.1 eV, or by 0.3 for an early metal's d and 0.7 for a metal's p."}, "notes": ["Our DFT code projects the states on free atoms' orbitals, made orthogonal by Löwdin's method, and our own script averages over energy, so counts and shares are approximate.", "A shell's centre is the mean energy of the middle 80% of its filled states, over all its element's atoms, and its marks are the means around their 10% and 90% points. Its count includes its share of the bonds, so a formally empty shell has one too.", "In reality the 5f states of Cm are much changed by spin–orbit coupling and by correlation, which are left out, so their figures are only a rough guide.", "The shares of the highest filled and the lowest empty state are means over any states that are degenerate with them. Those within 0.3 eV can differ, since a flatter band nearby can outweigh that state.", "The rest of the states lies in shells that aren't named, such as most elements' outer s, or in no orbital, as between the atoms. Most metals' empty p shells aren't projected on, so their neighbours' counts and shares take in part of that weight.", "The d shell of Cm is wide enough to take in part of the neighbours' states, so its weight in the filled states can be too high.", "These states are calculated without spin–orbit coupling, which would split Te 5p and Tl 6p, and could mix or swap the make-up of the band edges.", "The remaining notes are on the crystal's structure and ground state.", "Nearly all the compounds of Cm from which the hull is built are copies of like elements' compounds, so a missing competing phase is likelier than usual.", "The ground state's band edges weren't searched for again with spin–orbit coupling, so its gap with that may be too wide. The ground state's two gaps alone don't show whether spin–orbit coupling has inverted the bands.", "Without spin–orbit coupling, a narrow gap in r²SCAN+rVV10 of a compound of Sb, Te, Hg or Tl can be too wide as well as too narrow.", "With spin–orbit coupling a gap in r²SCAN+rVV10 is usually too narrow, unless the bands are inverted, so it needn't be nearer the real one than the gap without.", "r²SCAN+rVV10 can choose the wrong magnetic order, or give one to a crystal that really has none."], "caution": "The crystal's structure or ground state is in some doubt; see the notes after the results.", "values": {"filled_shells": {"Tl 6s": {"electrons_per_atom": 1.8, "centre_eV": -5.17, "lower_mark_eV": -7.2, "upper_mark_eV": -1.3}, "Tl 6p": {"electrons_per_atom": 1.2, "centre_eV": null, "lower_mark_eV": null, "upper_mark_eV": -1.2}, "Cm 6d": {"electrons_per_atom": 1.9, "centre_eV": null, "lower_mark_eV": null, "upper_mark_eV": -1.1}, "Cm 5f": {"electrons_per_atom": 7.2, "centre_eV": -3.7, "lower_mark_eV": -3.8, "upper_mark_eV": -3.4}, "Te 5s": {"electrons_per_atom": 1.7, "centre_eV": -10.66, "lower_mark_eV": -11.9, "upper_mark_eV": -7.8}, "Te 5p": {"electrons_per_atom": 4.3, "centre_eV": -1.96, "lower_mark_eV": -4.8, "upper_mark_eV": -0.7}}, "shares_within_0.3_eV_of_the_valence_band_top_percent": {"Te 5p": 58, "Tl 6s": 29, "Tl 6p": 10, "Cm 5f": 1, "Cm 6d": 1, "Te 5s": 1, "the rest": 1}, "shares_within_0.3_eV_of_the_conduction_band_bottom_percent": {"Tl 6p": 68, "Te 5s": 8, "Te 5p": 7, "Tl 6s": 6, "Cm 6d": 5, "Cm 5f": 3, "the rest": 3}, "shares_of_the_highest_filled_state_percent": {"Te 5p": 53, "Tl 6s": 34, "Tl 6p": 9, "Te 5s": 1, "Cm 5f": 1, "the rest": 1}, "shares_of_the_lowest_empty_state_percent": {"Tl 6p": 76, "Te 5s": 8, "Tl 6s": 8, "Te 5p": 2, "Cm 6d": 1, "Cm 5f": 1, "the rest": 4}}, "structure": {"cell": {"a": 8.894, "c": 13.178}, "sites": [["Tl", "2a", 0, 0, 0], ["Tl", "16i", 0.1385, 0.3448, 0.1601], ["Cm", "2b", 0, 0, 0.5], ["Te", "4e", 0, 0, 0.2626], ["Te", "8h", 0.1748, 0.6508, 0]], "relaxed_in": "r²SCAN+rVV10", "starting_structure": "a guess, made by putting other elements into another crystal's structure, with its cell estimated from like compounds, by learned potentials and a fit to DFT's volumes"}, "ground_state": {"method": "r²SCAN+rVV10", "program": "our DFT code", "energy_above_hull_meV_per_atom": 0, "magnetic_order": "antiferromagnetic", "kind_of_order_is_decided_in_this_method": false}, "notes_on_the_results": {"notes": ["Part of Tl 6p lies far down, among the s bands, which pull its lower mark down to −10.8 eV, and can pull its centre too, which comes out at −4.02 eV, so neither is given as a value.", "Part of Cm 6d lies far down, among the s bands, which pull its lower mark down to −10.3 eV, and can pull its centre too, which comes out at −3.44 eV, so neither is given as a value.", "Energies are from the valence-band top, and states are counted down to −12 eV, or −17 for Tl 6s, Tl 6p, Cm 6d, Te 5s and Te 5p. A shell may have gaps between its marks, so its centre is a mean and needn't be a level. Weight in a distant band can pull a mark far out, and the centre too.", "The remaining notes are on the crystal's structure and ground state.", "The magnetic order is undecided, since the lowest states are too close to rank with confidence. The spins lie 8.9 Å or more apart and hardly couple, so they would be paramagnetic at all but the lowest temperatures."]}, "run_times": {"this_property": ["Our DFT code, r²SCAN+rVV10 single point with density of states (32 atoms, 48 k-points, 245-point k-mesh for the density of states, spin-polarised): 8.9 min on 16 vCPUs (Intel Xeon)."]}}